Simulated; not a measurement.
{"formula": "Ba2PuS6", "space_group": "P4_2/nmc", "property": "magnetic ordering temperature, exchange couplings and magnons", "method": {"name": "r²SCAN linear response, with a classical Monte Carlo", "program": "The DFT code and UppASD 6.0.2", "known_error": "Our tests had too few crystals with such spins to give its error."}, "notes": ["These values belong to the calculated collinear order, which may well not be the real one, and another order would have others.", "The spins are turned slightly, with all the electrons free to relax, and the energy is mapped on E = −Σ J e·e over pairs of unit vectors, so a positive J favours parallel spins.", "The response is on a k-mesh of 54 points, with 372 empty bands and a smearing of 0.05 eV.", "The Curie–Weiss temperature is much rougher than an ordering temperature, and can have the wrong sign where couplings compete.", "With the same couplings, quantum spins S would have mean-field and Curie–Weiss temperatures (S + 1)/S times as large as these classical ones.", "The remaining notes are on the crystal's structure and ground state.", "A partly filled 5f shell has several states in r²SCAN, and a calculation can end in one that is up to 0.1 eV per atom above the lowest, with another gap and another ranking of the magnetic orders.", "r²SCAN puts the filled 5f levels of plutonium too high and the empty ones too low, so the real gap may be much wider than r²SCAN's.", "With spin–orbit coupling a gap in r²SCAN+rVV10 is usually too narrow, so it needn't be nearer the real one than the gap without.", "r²SCAN+rVV10 can choose the wrong magnetic order, or give one to a crystal that really has none."], "caution": "Some of these results are doubtful; see the notes after them.", "structure": {"origin_choice": 2, "cell": {"a": 5.425, "c": 15.689}, "sites": [["Ba", "4c", 0.75, 0.25, 0.1171], ["Pu", "2a", 0.75, 0.25, 0.75], ["S", "4d", 0.25, 0.25, 0.2286], ["S", "8g", 0.25, 0.5594, 0.4166]], "relaxed_in": "r²SCAN+rVV10", "starting_structure": "a guess, made by putting other elements into another crystal's structure, and relaxing or resizing it with learned potentials"}, "values": {"neel_temperature_K": null}, "ground_state": {"method": "r²SCAN+rVV10", "program": "dft", "energy_above_hull_meV_per_atom": 0, "magnetic_order": "antiferromagnetic"}, "notes_on_the_results": {"notes": ["Because of the f moments of Pu, none of the figures below is given as a value.", "In this calculation it is an insulator. Its spins are Pu 3.94 μB, with what they induce around them. Spin–orbit coupling is left out, and the functional describes the f moments of Pu badly, so what follows may be far from the truth.", "The chief couplings in meV, each with the first atom's number of such neighbours and how their spins lie: Pu–Pu +4.49 (4 at 5.42 Å, opposed), −0.03 (2 at 7.67 Å, parallel), +0.01 (2 at 7.67 Å, parallel), −0.09 (4 at 8.73 Å, opposed), +0.05 (4 at 8.73 Å, parallel).", "All of one atom's couplings add up to: Pu −17.5 meV. In such a sum each counts as positive where it favours this order. The model fades them out between 7 and 14 Å, and each sum is of the faded ones, though the chief couplings are given whole. Pairs that the crystal's symmetry relates have different couplings in this order, which no Heisenberg model on a rigid lattice would give. One cause may be that the order strains the cell, so that the pairs' lengths differ from those listed by up to 0.05 Å. The couplings are therefore averaged, and then add up to: Pu −17.9 meV. In the model, parallel spins lie 18 meV per spin below this order, with the structure held.", "Cooled in UppASD, the model ends in another collinear order, 18 meV per spin below this order. In that state the Pu–Pu pairs at 5.42 Å that are opposed in this order have a mean cosine of +1.00, and the Pu–Pu pairs at 8.73 Å that are parallel in this order have a mean cosine of −1.00. That is for the averaged couplings. With those that were calculated, a small turn lowers this order's energy markedly, so a canted state or another order may lie lower.", "In a classical Monte Carlo (UppASD) the cooled state orders at 35 K, against 70 K in mean field. That state isn't the collinear order that was calculated. Couplings from small turns may not hold so far from the calculated order, so they suggest only that turning some spins would lower it. In one direction its order has next to no stiffness, since its layers or chains are hardly coupled or since couplings cancel, and a lone layer or chain of such spins never quite orders. So the Monte Carlo's figure is only an estimate: the temperature at which the order spreads across the finite sample that was simulated, or across one of its layers. Whether and where the real crystal orders would depend on its anisotropy and on quantum fluctuations, which are left out. The Curie–Weiss temperature is +69 K for these classical spins.", "In our tests this response put near neighbours' couplings up to about 4 meV too far in favour of the order that it started from. With couplings as weak as these, that can decide whether the order is stable, and raise its temperature and its magnons' energies and speeds.", "The remaining notes are on the crystal's structure and ground state.", "The ground state's moments on plutonium are the spins alone, without the orbital moments that spin–orbit coupling brings. The real moments on plutonium, and their order, may be quite different, or they may vanish.", "In its magnetic order, a distortion strains the crystal by up to 0.7% and shifts atoms by up to 0.03 Å, which is averaged out in the structure that is given.", "The ground state's band edges weren't searched for again with spin–orbit coupling, so its gap with that may be too wide."]}, "run_times": {"this_property": ["r²SCAN single point (36 atoms, 18 k-points, spin-polarised, light settings): 45 s on 16 vCPUs (Intel Xeon).", "r²SCAN single point with exchange couplings (36 atoms, 54 k-points, spin-polarised): 25 min on 32 vCPUs (Intel Xeon).", "UppASD, classical Heisenberg Monte Carlo temperature scan with the model's ground state (4 spins and 104 couplings per cell, supercells of some thousands of spins): 77 s on 16 vCPUs (AMD EPYC).", "Together these used 14 vCPU-hours."]}}